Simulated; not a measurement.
{"reaction": "HfCl4 + CH3OH → Hf(CH3O)Cl3 + HCl", "what": "Protolysis in the gas: the CH3O of CH3OH takes the place of Cl on Hf, and that leaves with its H.", "about": "One reaction of two uncharged molecules in the gas. The first is a precursor for atomic layer or chemical vapour deposition, a fragment of one or the product of its earlier exchanges, and the other a co-reactant, etchant, by-product or radical that it may meet. Such reactions run where doses overlap, and are only analogues of those on a surface. The reaction was listed by rule, so the same pair may react faster in another way, and its molecules may never have been made. Each is taken as a monomer, though some, such as BH3 and many of Al's, dimerise. Formulas show which atoms are joined, and no multiple bonds.", "method": {"program": "PySCF 2.15.1, in Gaussian basis sets with density fitting. Elements beyond Kr have scalar-relativistic core potentials, and lighter ones no relativity.", "search": "The learned potential OrbMol-v2 searched each molecule's shapes, conformers and spins. It sought the path from random guesses with the bonds half made, and by drawing the free molecules together, and followed each saddle down on both sides. Isomers of one complex are taken to interconvert freely.", "structures": "The lowest few forms of each molecule and the lowest path's saddles were relaxed in ωB97X-D3(BJ), in def2-TZVP with def2-SVP on C and H. So were that path's intermediates, and the reactants' complex and the deepest one where the potential binds them by over 34 kJ/mol, in one whole spin. That functional also gave the harmonic vibrations (by finite differences), the dipoles, the Mayer bond orders and the Hirshfeld charges, whose free atoms are spherical, spin-restricted Hartree–Fock ones.", "energies": "Single points on those structures in def2-TZVPD, with no counterpoise correction. ωB97M-V is the main method, and each molecule has the spin that is lowest in it. Open shells are unrestricted, and so is a singlet saddle, pair's complex or molecule with a partly filled d shell, where ωB97X-D3(BJ) finds that lower. Those states were tested for stability only in that functional, from which the others start. The d⁰ molecules of Cr, Ru and Os were tested too, unless a doubt says otherwise, but are taken as open shells only where all four functionals prefer that by 8 kJ/mol or more, since exact exchange favours it. Other singlet molecules are restricted and untested. r²SCAN has no exact exchange, and usually puts barriers too low. Spin–orbit coupling is left out, but for the levels of free O, OH and halogen atoms, which are from separate first-order PBE0 runs in our DFT code.", "CCSD(T)": "On restricted Hartree–Fock orbitals with a frozen core, in def2-TZVPP, plus MP2's change on going to def2-QZVPP. It isn't extrapolated to a complete basis. Transition metals' outer s and p shells, and the d shells of Ga to Br and In to I, are correlated in these valence bases with no counterpoise correction, which overbinds their saddles and complexes (by up to 26 kJ/mol, or 39%, in a few tests in MP2).", "thermal_terms": "Ideal gases at 1 bar, of rigid rotors with unscaled harmonic vibrations, each in one conformer. The entropy of modes under about 100 cm⁻¹ is damped by Grimme's formula. All the methods share these terms.", "rates": "Transition-state theory from the free reactants over each saddle, with Eckart's tunnelling. That is in series with their meeting, as hard spheres 5 Å across, and with the products' parting, by detailed balance with such a meeting (or for a single product, with its falling apart at kT/h). They're forward rates, in the limit of high pressure, with any complex in a steady state. An error of 10 kJ/mol changes one eightfold at 300 °C. The shared entropies' error can be tenfold too, and isn't in the spread."}, "known_errors": ["Against measurements on small molecules, ωB97M-V missed three of our five marks. Its reaction enthalpies are off by 7 kJ/mol on average (8%) in 27 cases with no transition metal, which passed, and by 20 (24%) in 14 with one, which missed. Its 16 rates of abstraction are off threefold on average, which passed. Its 12 other rates are off twentyfold, and their changes between like cases by 106%, which missed. The worst are its only two of transition metals: Ti(NMe2)4 with NH3 is ten million times too slow, for no known reason, and Fe(CO)4 with H2, which changes spin, 20,000 times too fast. Its 20 activation energies are off by 7 kJ/mol (42%), which missed. In that order CCSD(T), which lacks that Ti case, is off by 6%, 16%, elevenfold, eightfold and 21%. Four more cases have no calculated rate. Nearly all the rates are of silanes and germanes, and none is of Mo, W, Ru, Rh or Ir, nor of an exchange between centres, a silylation, an addition to an oxo or a transfer of O.", "In 47 random cases with a rate, most of them small, a separate search from other random starts gave one over ten times higher in 1 (2%), by 300,000 times, and over ten times lower in 2.", "DFT refines only the potential's lowest saddle for a stage, unless that fails. "], "molecules": {"HfCl4": {"spin": "singlet", "reacting_bonds": ["Hf–Cl 2.31 Å, order 1.17"], "charges_e": ["Hf +0.66"], "dipole_D": 0.0, "symmetry_number": 12}, "CH3OH": {"spin": "singlet", "reacting_bonds": ["H–O 0.96 Å, order 0.98"], "dipole_D": 1.78, "symmetry_number": 1}, "Hf(CH3O)Cl3": {"spin": "singlet", "reacting_bonds": ["Hf–O 1.87 Å, order 1.17"], "charges_e": ["Hf +0.71"], "dipole_D": 3.44, "symmetry_number": 3}, "HCl": {"spin": "singlet", "reacting_bonds": ["H–Cl 1.28 Å, order 0.99"], "dipole_D": 1.26, "symmetry_number": 1}}, "reaction_enthalpy_at_298_K_kJ_mol": {"ωB97M-V": -7.0, "PW6B95-D3(BJ)": -4.4, "PBE0-D3(BJ)": -1.6, "r²SCAN-D4": -4.4, "CCSD(T)": -9.2, "range": "7.6 kJ/mol, of values near zero", "signs": "too near zero to tell"}, "of_which_zero_point_kJ_mol": -10.5, "reaction_entropy_at_298_K_J_mol_K": -2.3, "ωB97M-V_reaction_free_energy_at_1_bar_kJ_mol": {"100 °C": -5.6, "200 °C": -4.6, "300 °C": -3.6, "400 °C": -2.6}, "paths": [{"whole_spin": "singlet", "tries": 192, "path": "The lowest found. A lower one may exist.", "stages": [{"saddle_between": "the reactants' complex and the products' complex, by descents in DFT", "imaginary_mode_cm-1": "354i", "enthalpy_over_the_free_reactants_at_298_K_kJ_mol": {"ωB97M-V": -3.7, "PW6B95-D3(BJ)": 0.8, "PBE0-D3(BJ)": -4.2, "r²SCAN-D4": -11.0, "CCSD(T)": -4.9, "range": "11.8 kJ/mol, of values near zero", "signs": "too near zero to tell"}, "of_which_zero_point_kJ_mol": -8.7, "entropy_at_298_K_J_mol_K": -150.2, "parting": ["Hf–Cl 2.76 Å, order 0.40", "H–O 1.44 Å, order 0.19"], "forming": ["Hf–O 2.00 Å, order 0.84", "H–Cl 1.40 Å, order 0.72"], "charge_on_the_first_reactants_atoms_e": -0.03, "structure_Å": "Hf 0.00 0.00 0.00; Cl 1.69 -1.51 0.56; Cl -1.80 -1.43 -0.42; Cl 1.96 1.91 -0.38; Cl -0.82 1.29 1.76; C -0.68 0.71 -3.08; H -1.14 1.68 -3.31; H 0.04 0.45 -3.88; H -1.46 -0.06 -3.03; O 0.00 0.79 -1.84; H 1.11 1.62 -1.46"}], "lowest_complexes_found": [{"what": "the reactants' complex", "enthalpy_over_the_free_reactants_at_298_K_kJ_mol": {"ωB97M-V": -83.3, "PW6B95-D3(BJ)": -76.8, "PBE0-D3(BJ)": -75.5, "r²SCAN-D4": -78.2, "range": "7.8 kJ/mol, 10% of their mean size", "signs": "agree"}, "entropy_at_298_K_J_mol_K": -138.4, "parting": ["Hf–Cl 2.37 Å, order 1.01", "H–O 0.97 Å, order 0.94"], "forming": ["Hf–O 2.30 Å, order 0.33", "H–Cl 2.64 Å, order 0.02"], "charge_on_the_first_reactants_atoms_e": -0.24}]}], "rates": {"°C": [100, 200, 300, 400], "log10_rate_constant_cm3_per_molecule_and_s": {"ωB97M-V": [-13.8, -13.8, -13.7, -13.7], "PW6B95-D3(BJ)": [-14.4, -14.3, -14.1, -14.0], "PBE0-D3(BJ)": [-13.7, -13.7, -13.7, -13.6], "r²SCAN-D4": [-12.8, -13.0, -13.1, -13.1], "CCSD(T)": [-13.6, -13.7, -13.6, -13.6], "range": [1.6, 1.3, 1.0, 0.9]}, "ωB97M-V_log10_chance_per_collision": [-4.4, -4.5, -4.5, -4.4], "ωB97M-V_limited_at_300_°C_by": "a saddle", "ωB97M-V_tunnelling_factor_at_the_highest_saddle": [1.0, 1.0, 1.0, 1.0]}, "run_times": ["search over shapes, conformers and spins, with the learned potential OrbMol-v2, 4 runs (2 to 9 atoms): 10 to 17 s each on 4 vCPUs (AMD EPYC, Intel Xeon).", "ωB97X-D3(BJ) relaxations and vibrations, and single points in four functionals, in PySCF, 2 runs (5 to 9 atoms): 181 to 633 s each on 8 vCPUs (AMD EPYC).", "ωB97X-D3(BJ) relaxations and vibrations, and single points in four functionals, in PySCF, 2 runs (2 to 6 atoms): 8 to 31 s each on 4 vCPUs (AMD EPYC).", "search for a reaction's path, with the learned potential OrbMol-v2, 2 runs (11 atoms): 272 to 360 s each on 16 vCPUs (AMD EPYC).", "ωB97X-D3(BJ) saddle search and vibrations, and single points in four functionals, in PySCF (11 atoms): 1,544 s on 8 vCPUs (AMD EPYC).", "ωB97X-D3(BJ) relaxation of a complex, its vibrations, and single points in four functionals, in PySCF (11 atoms): 556 s on 8 vCPUs (AMD EPYC).", "CCSD(T) in a triple-zeta basis, and MP2 in that and a quadruple-zeta one, in PySCF, 2 runs (9 to 11 atoms): 1,021 to 1,549 s each on 16 vCPUs (AMD EPYC).", "CCSD(T) in a triple-zeta basis, and MP2 in that and a quadruple-zeta one, in PySCF (5 atoms): 256 s on 8 vCPUs (AMD EPYC).", "CCSD(T) in a triple-zeta basis, and MP2 in that and a quadruple-zeta one, in PySCF, 2 runs (2 to 6 atoms): 4 to 21 s each on 4 vCPUs (AMD EPYC)."]}